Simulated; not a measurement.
{"formula": "RaLaBr5", "space_group": "C2/c", "property": "Bader charges", "method": {"name": "r²SCAN+rVV10, with Bader's analysis of the density", "program": "our DFT code", "known_error": "In our tests on over 100 crystals, our DFT code's and VASP's mean charges of an element differed by 0.01 e in the median, and by about 0.3 e at most, in perchlorates, where our DFT code's match a calculation with all the electrons."}, "notes": ["A Bader charge is not an oxidation state: in a salt it's usually smaller, and in an alloy it also counts how the atoms share the space.", "Our own script averages the atoms' charges, and gives any maximum of the density on a bond between two like atoms of a non-metal or metalloid to those atoms.", "The values leave out spin–orbit coupling.", "The remaining notes are on the crystal's structure and ground state.", "Rough estimates, from structures that learned potentials relaxed, put some other structures of this formula higher, and DFT didn't calculate them.", "Nearly all the compounds of Ra from which the hull is built are copies of like elements' compounds, so a missing competing phase is likelier than usual.", "The gap of a halide in r²SCAN+rVV10 is typically 25 to 35% too narrow, by our tests.", "With spin–orbit coupling a gap in r²SCAN+rVV10 is usually too narrow, so it needn't be nearer the real one than the gap without."], "values": {"mean_charges_e": {"Ra": 1.63, "La": 2.03, "Br": -0.73}, "mean_basin_volumes_Å3": {"Ra": 31.4, "La": 21.0, "Br": 35.2}}, "structure": {"cell": {"a": 5.954, "b": 20.851, "c": 7.363, "beta": 92.87}, "sites": [["Ra", "4e", 0, 0.1728, 0.25], ["La", "4e", 0, 0.4216, 0.25], ["Br", "4e", 0, 0.8694, 0.25], ["Br", "8f", 0.0069, 0.3085, 0.9927], ["Br", "8f", 0.2489, 0.4664, 0.6007]], "relaxed_in": "r²SCAN+rVV10", "starting_structure": "a guess, made by putting other elements into another crystal's structure, with its cell estimated from like compounds, by learned potentials and a fit to DFT's volumes"}, "ground_state": {"method": "r²SCAN+rVV10", "program": "our DFT code", "energy_above_hull_meV_per_atom": 1, "magnetic_order": "none"}, "run_times": {"this_property": ["Our DFT code, r²SCAN+rVV10 single point with Bader charges (14 atoms, 80 k-points): 25 s on 16 vCPUs (Intel Xeon)."]}}